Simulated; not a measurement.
{"formula": "Ta9NbO25", "space_group": "I-4", "property": "lattice thermal conductivity", "of": {"temperature_K": 600}, "method": {"name": "the phonons' Boltzmann equation with three-phonon, four-phonon and isotope scattering, and wave-like tunnelling between branches, on forces from r²SCAN", "program": "The DFT code, phono3py 4.13 and FourPhonon 1.3, with our own scripts for the force constants", "known_error": "Our test against measurement left out runs that failed such a check."}, "notes": ["The crystal is taken as perfectly ordered, and any mixing of its elements on one kind of site, as in a solid solution, would usually lower the conductivity, and greatly if their masses differ widely.", "An element's sites are numbered in the order in which the structure lists them.", "Wavevectors q are in the reciprocal axes of the conventional cell.", "The values leave out spin–orbit coupling.", "The remaining notes are on the crystal's structure and ground state.", "In a wide-gap oxide of Ti, V, Nb, Ta, Mo or W, the gap in r²SCAN is typically 0 to 15% below the measured edge of absorption, by our tests."], "caution": "Some of these results are doubtful; see the notes after them.", "values": {"conductivity_W_per_m_K": null}, "structure": {"cell": {"a": 15.835, "c": 3.821}, "sites": [["Ta", "2a", 0, 0, 0], ["Ta", "8g", 0.1008, 0.22, 0.0051], ["Ta", "8g", 0.1207, 0.6795, 0.9912], ["Nb", "2c", 0, 0.5, 0.25], ["O", "2b", 0, 0, 0.5], ["O", "8g", 0.0129, 0.7217, 0.9999], ["O", "8g", 0.0507, 0.1157, 0.0031], ["O", "8g", 0.0598, 0.4221, 0.5085], ["O", "8g", 0.1124, 0.2517, 0.5048], ["O", "8g", 0.1497, 0.6606, 0.4936], ["O", "8g", 0.177, 0.7859, 0.9957]], "relaxed_in": "r²SCAN", "starting_structure": "a guess, made by putting other elements into another crystal's structure, and relaxing or resizing it with learned potentials"}, "ground_state": {"method": "r²SCAN", "program": "dft", "energy_above_hull_meV_per_atom": 0, "magnetic_order": "none"}, "notes_on_the_results": {"notes": ["The conductivity isn't settled, since the mesh of phonons is too coarse for it.", "The solution itself came to 2.62 W/(m K), as a mean over directions. That and the figures below may be far off, and count as no values. The force constants were fitted to the forces in 70 randomly displaced supercells, with Born charges found by perturbation theory with r²SCAN.", "By direction, the solution came to 2.16 W/(m K) in the plane of a and b, and 3.56 along c.", "The heat capacity is 2.77 MJ/(m³ K). In displacements as large as classical thermal motion's, the cubic forces are 19% of the harmonic ones. The strongest bonds set that figure, which says little of a loosely held atom. Over all the modes, most of which carry little heat, the phonons' widths are on average 6.1% of their frequencies. Four-phonon collisions make 19% of the scattering of those that carry the heat.", "Half of the heat is carried by phonons below 57 cm⁻¹, and nine tenths below 330, in a spectrum that reaches 1051. Half is carried by free paths of over 8.1 nm, in modes that hold 0.83% of the heat capacity. Half is carried by phonons that are faster than 2.7 km/s, and half by those that live longer than 3.7 ps. These medians follow whichever modes still carry the heat, so more scattering can raise them.", "By frequency, in steps of 100 cm⁻¹ from zero, the shares of the heat are 68, 15, 5, 4, 1 and 2%, with 5% above 600. By branch, counted from the lowest at each wavevector, the first 6 carry 24, 21, 4, 5, 1 and 2%, and the other 99 together 43%.", "These are the 8 modes with the largest shares of the heat on this mesh of 162 wavevectors, each with its number of equivalent wavevectors, its frequency, speed and lifetime, and their joint share: branch 1 at q = (1/3, 0, 0), ×4, 17 cm⁻¹, 2.4 km/s, 53 ps, 6.4%; branch 2 at q = (1/3, 0, 0), ×4, 24 cm⁻¹, 4.9 km/s, 12 ps, 6.1%; branch 1 at q = (1/3, 0, 1/9), ×8, 34 cm⁻¹, 2.9 km/s, 12 ps, 4.9%; branch 2 at q = (1/3, 1/3, 0), ×4, 33 cm⁻¹, 5.0 km/s, 9.4 ps, 4.6%; branch 4 at q = (1/3, 0, 0), ×4, 44 cm⁻¹, 6.0 km/s, 5.2 ps, 4.2%; branch 1 at q = (0, 0, 1/9), ×2, 27 cm⁻¹, 2.7 km/s, 30 ps, 3.5%; branch 2 at q = (0, 0, 1/9), ×2, 27 cm⁻¹, 2.7 km/s, 30 ps, 3.5%; branch 2 at q = (1/3, 0, 1/9), ×8, 40 cm⁻¹, 3.2 km/s, 6.3 ps, 3.1%. The modes nearest Γ also stand for the longer waves that the mesh misses, so their shares, and those of the lowest frequencies, depend on the mesh. The four-phonon rates are sampled at random, so the lifetime and share of a mode that is scattered mostly that way can be far off.", "It would be 15% higher without four-phonon scattering, the same with one isotope of each element, and 1% lower by relaxation times, which treat every collision as resisting the flow. Tunnelling between modes gives 41% of it, or 1.1 W/(m K), which is left out of the shares of the heat above. Our own correction for the longest sound waves, which phono3py's mesh samples poorly, gives 10% of the conductivity. In grains of 100 nm, whose walls scatter every phonon, it is 2.32 W/(m K), or 89% as much. That includes 1.1 W/(m K) of tunnelling, which was calculated again with the walls' scattering added to the modes' widths. Of the heat in those grains, tunnelling aside, half is carried below 79 cm⁻¹ and nine tenths below 399, and the lowest three branches carry 40%. With tunnelling, the conductivity within such a grain is 1.86 W/(m K) along a, 1.86 along b and 3.22 along c. Tunnelling isn't calculated again for the mean values without four-phonon scattering and with one isotope of each element, but is held at 1.1 W/(m K).", "By the fitted force constants, the lowest optical mode at Γ is 42 cm⁻¹, moving the atoms mostly along c, with 90% of its kinetic energy on Ta (82% on Ta1); and the lowest mode of the waves that double the cell, at q = (1/2, 1/2, 0), is 32 cm⁻¹, moving the atoms mostly along c, with 88% of its kinetic energy on Ta (58% on Ta1 and 21% on Ta2) and 12% on O. Under 40 cm⁻¹ the fit can be off by tens of cm⁻¹, and can hide a weak instability. A mode can be low because its atoms are heavy, so these shares needn't show which atom is held most loosely.", "At 600 K its phonons are strongly damped. Heat then also shifts their frequencies, which is left out, and can change the value by a third or more.", "A separate calculation of its harmonic spectrum, by frozen waves, found no imaginary mode at its own wavevectors."]}, "run_times": {"this_property": ["Drawing of randomly displaced supercells: 5 s on 4 vCPUs (AMD EPYC).", "r²SCAN single point, 74 runs: from 7 s (105 atoms, 2 k-points) to 43 s (175 atoms, 4 k-points) on 16 vCPUs, summing to 25 min.", "r²SCAN DFPT permittivity and Born charges with their ground state (35 atoms, 24 k-points, further k-points of its own for the field's response): 26 s on 16 vCPUs (AMD EPYC).", "phono3py and FourPhonon, phonon Boltzmann transport with three-phonon scattering and randomly sampled four-phonon processes, after a fit of force constants to given forces (35 atoms, 162 three-phonon q-points): 14 min on 16 vCPUs (AMD EPYC).", "Together these used 10 vCPU-hours."]}}